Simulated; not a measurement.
{"property": "how strain changes a point defect's energies", "host": "silicon", "formula": "Si", "defect": "an interstitial N paired with an interstitial O", "symbol": "N_i–O_i", "method": "Plane-wave PAW DFT, in a supercell of 256 sites with one k-point away from Γ, Gaussian smearing of 0.01 eV and no symmetry, at 0 K and without vibrations, dispersion or spin–orbit coupling. Each charge starts from its own lowest site, structure and spin, which a search of many sites, rebonded shapes and random moves had found in r²SCAN and HSE06, without strain and with an older build. HSE06 relaxed the atoms to 0.005 eV/Å without strain, and to 0.01 at each strain of the series. DD-r²SCAN and r²SCAN each moved the atoms again, without strain. Each method has its own lattice and elastic constants, and its cutoff's middle is 510 eV in HSE06, 570 eV in DD-r²SCAN and 570 eV in r²SCAN. DD-r²SCAN is a dielectric-dependent global hybrid on r²SCAN, whose 8.5% of exact exchange is the inverse of r²SCAN's optical permittivity. G₀W₀ gives only the slope of the host's gap, on r²SCAN's orbitals and lattice and among 6×6×6 k-points, and warned that its gap or screening isn't converged. Each relaxed cell was searched for lower electronic states. A strained one starts from the unstrained structure and magnetic order, so another form may come lower under strain. Dipoles come from the stress less the perfect supercell's, averaged over the defect's own symmetry. Charged formation energies have Kumagai and Oba's correction, with r²SCAN's static permittivity and its slope in the strain. Their dipoles take the band edge's own slope, in place of the program's estimated offset.", "known_error": "Against measurements, and as a share of their mean size, HSE06 missed the volumes of 12 dopants in Si, Ge, GaAs and diamond by 20% on average, the pressure shifts of 16 levels in Si, Ge, GaAs and InP by 19%, and the traceless dipoles of 6 defects in Si and diamond by 26%, with every clear sign right. Most of those levels' shifts are largely the band's own. No other host was checked, and so no oxide or nitride.", "definitions": "Strain and stress are positive in tension. The conventional cell's a lies along x and its b in the plane of x and y, and tensors are listed as xx, yy, zz, yz, xz and xy. The elastic dipole is minus the formation energy's slope in the strain, with the atoms' chemical potentials fixed. The relaxation volume is that energy's slope in the pressure, where 1 Å³ is 6.24 meV/GPa. It's the crystal's change of volume at a fixed number of sites. An atom's listed neighbours are only its nearest, and may leave out bonds that are over about a tenth longer. A charged defect's values depend on where its electrons go, and have the Fermi level tied to the valence band's top unless they name the conduction band. Where a strain splits either edge, dipoles and slopes take its mean, while the series takes the highest valence state and the lowest conduction one. Under biaxial strain the crystal is a film on the named plane with a free face, and under uniaxial stress a bar along the named direction with free sides, both by linear elasticity. Slopes are for the printed orientation under each equivalent plane or direction. The series takes at each sign the one that lowers the energy most, as if the defect could turn. Each charge is oriented and turned by itself, so the difference of two charges' printed slopes needn't be a level's.", "notes": [], "host_crystal": {"space_group": "Fd-3m", "a_b_c_Å": {"HSE06": [5.439, 5.439, 5.439], "DD-r²SCAN": [5.438, 5.438, 5.438], "r²SCAN": [5.444, 5.444, 5.444]}, "volume_per_atom_Å3": {"HSE06": 20.11, "DD-r²SCAN": 20.1, "r²SCAN": 20.17}, "bulk_modulus_GPa": {"HSE06": 98, "DD-r²SCAN": 99, "r²SCAN": 97}, "elastic_constants_in_HSE06_GPa": {"C11": 169, "C12": 63, "C44": 81}, "band_gap_eV": {"HSE06": 1.14, "DD-r²SCAN": 1.13, "r²SCAN": 0.77}, "gap_under_pressure_meV_per_GPa": {"HSE06": -17.8, "DD-r²SCAN": -17.0, "r²SCAN": -17.7, "G₀W₀": -15.4}, "dipole_to_add_per_unit_charge_for_the_conduction_band_in_HSE06_eV": [-1.7, -1.7, -1.7, 0.0, 0.0, 0.0]}, "states": [{"charge": 1, "net_spin_μB": 0, "structure_in_HSE06": {"point_group_within_0.04_Å": "m", "in_words": "One O lies between the sites, with 3 Si at 1.76 to 1.83 Å. One N lies between the sites, with 3 Si at 1.72 to 1.75 Å. One Si has 1 N at 1.74 Å, 1 O at 1.76 Å and 2 Si at 2.31 Å, and lies 0.72 Å from a site of Si, which in the perfect crystal has 4 neighbours at a mean 2.35 Å. In all, the count of empty sites is 0, and that of guests and atoms off their own sites 4.", "nearest_atoms_Å": ["Si 0.37 -0.37 1.18", "N 0.78 -0.78 -0.44", "Si -0.34 0.34 -1.18", "O -0.81 0.81 0.45", "Si 1.96 -1.96 -0.94", "Si -2.02 2.02 0.94", "Si -2.11 -0.75 -2.19", "Si 0.75 2.11 -2.19"]}, "elastic_dipole_eV": {"HSE06": [2.7, 2.7, 19.0, 4.7, -4.7, 4.7], "DD-r²SCAN": [2.5, 2.5, 19.2, 4.7, -4.7, 4.7], "r²SCAN": [2.6, 2.6, 18.9, 4.6, -4.6, 4.6]}, "relaxation_volume_Å3": {"HSE06": 13.3, "DD-r²SCAN": 13.1, "r²SCAN": 13.3}, "relaxation_volume_with_the_Fermi_level_at_the_conduction_band_Å3": {"HSE06": 10.5, "DD-r²SCAN": 10.4, "r²SCAN": 10.5}, "slopes_of_the_formation_energy": {"meV_per_%_of_biaxial_strain": {"(0 0 1)": {"HSE06": 87, "DD-r²SCAN": 90, "r²SCAN": 87}, "(0 1 0), (1 0 0)": {"HSE06": -197, "DD-r²SCAN": -199, "r²SCAN": -196}}, "meV_per_%_of_strain_under_uniaxial_stress": {"[1 1 0]": {"HSE06": -10, "DD-r²SCAN": -8, "r²SCAN": -8}, "[1 -1 0]": {"HSE06": 91, "DD-r²SCAN": 92, "r²SCAN": 90}, "[1 0 -1], [0 1 1]": {"HSE06": -142, "DD-r²SCAN": -143, "r²SCAN": -141}, "[1 0 1], [0 1 -1]": {"HSE06": -42, "DD-r²SCAN": -43, "r²SCAN": -43}}}}, {"charge": -1, "net_spin_μB": 0, "structure_in_HSE06": {"point_group_within_0.04_Å": "m", "in_words": "One O lies between the sites, with 2 Si at 1.63 to 1.65 Å. One N lies between the sites, with 3 Si at 1.72 to 1.76 Å. One Si has 1 O at 1.63 Å, 1 N at 1.72 Å and 2 Si at 2.34 Å, and lies 0.62 Å from a site of Si, which in the perfect crystal has 4 neighbours at a mean 2.35 Å. In all, the count of empty sites is 0, and that of guests and atoms off their own sites 4. The host's other largest moves are Si by 0.46 Å and Si by 0.43 Å.", "nearest_atoms_Å": ["Si 0.97 -0.97 1.23", "N 0.67 -0.67 -0.48", "Si -0.48 0.48 -1.04", "O -1.15 1.15 0.29", "Si -2.25 2.25 0.83", "Si 1.80 -1.80 -1.16", "Si -2.21 -0.57 -2.21", "Si 0.57 2.21 -2.21", "Si 2.89 -2.89 0.65"]}, "elastic_dipole_eV": {"HSE06": [2.0, 2.0, 17.8, 5.7, -5.7, 2.2], "DD-r²SCAN": [1.9, 1.9, 18.0, 5.6, -5.6, 2.1], "r²SCAN": [1.8, 1.8, 17.5, 5.5, -5.5, 2.0]}, "relaxation_volume_Å3": {"HSE06": 11.9, "DD-r²SCAN": 11.8, "r²SCAN": 11.6}, "relaxation_volume_with_the_Fermi_level_at_the_conduction_band_Å3": {"HSE06": 14.7, "DD-r²SCAN": 14.5, "r²SCAN": 14.5}, "slopes_of_the_formation_energy": {"meV_per_%_of_biaxial_strain": {"(0 0 1)": {"HSE06": 91, "DD-r²SCAN": 94, "r²SCAN": 93}, "(0 1 0), (1 0 0)": {"HSE06": -183, "DD-r²SCAN": -185, "r²SCAN": -180}}, "meV_per_%_of_strain_under_uniaxial_stress": {"[1 1 0]": {"HSE06": 19, "DD-r²SCAN": 22, "r²SCAN": 22}, "[1 -1 0]": {"HSE06": 66, "DD-r²SCAN": 66, "r²SCAN": 65}, "[1 0 -1], [0 1 1]": {"HSE06": -146, "DD-r²SCAN": -147, "r²SCAN": -142}, "[1 0 1], [0 1 -1]": {"HSE06": -25, "DD-r²SCAN": -27, "r²SCAN": -26}}}}], "levels": [{"transition": "(+1/-1)", "above_the_valence_band_eV": {"HSE06": 1.05, "DD-r²SCAN": 0.99, "r²SCAN": 0.75}, "growth_of_its_distance_from_the_valence_band_meV_per_GPa": {"HSE06": -4, "DD-r²SCAN": -4, "r²SCAN": -5}, "growth_of_its_distance_from_the_conduction_band_meV_per_GPa": {"HSE06": -13, "DD-r²SCAN": -13, "r²SCAN": -13}}], "agreement_of_the_methods": "Each of the defect's volumes and slopes has 3 methods. Of the 18 that aren't close to zero, they agree on every sign, and their range is a median 3% of the largest size. They agree on the order of the charges' volumes.", "series_in_HSE06": {"hydrostatic_pressure": {"volume_change_%": [-1.5, 0.0, 1.5], "pressure_GPa": [1.52, 0.0, -1.42], "band_gap_eV": [1.109, 1.136, 1.162], "charge_+1": {"change_in_formation_energy_meV": [125, 0, -119], "the_same_at_the_conduction_band_meV": [98, 0, -93], "mean_distance_from_O_to_its_3_nearest_Si_Å": [1.783, 1.789, 1.794], "mean_distance_from_N_to_its_3_nearest_Si_Å": [1.732, 1.736, 1.739]}, "charge_-1": {"change_in_formation_energy_meV": [110, 0, -109], "mean_distance_from_O_to_its_2_nearest_Si_Å": [1.637, 1.639, 1.64], "mean_distance_from_N_to_its_3_nearest_Si_Å": [1.736, 1.74, 1.744]}, "(+1/-1)_above_the_valence_band_eV": [1.044, 1.052, 1.057]}, "biaxial_strain_on_(0 0 1)_unless_another_is_named": {"strain_%": [-2.0, -1.0, 0.0, 1.0, 2.0], "stress_GPa": [-3.92, -1.9, 0.0, 1.8, 3.49], "volume_change_per_unit_strain": 1.26, "band_gap_eV": [0.89, 1.015, 1.136, 0.965, 0.8], "rise_of_the_valence_top_beyond_its_mean_slope_meV": [97, 46, 0, 86, 169], "what_spin–orbit_coupling_would_add_to_that_rise_meV": [0, 0, 0, -14, -15], "charge_+1": {"plane": ["(0 0 1)", "(0 0 1)", null, "(0 1 0)", "(0 1 0)"], "change_in_formation_energy_meV": [-80, -41, 0, -111, -221], "the_same_at_the_conduction_band_meV": [-326, -162, 0, -282, -557], "mean_distance_from_O_to_its_3_nearest_Si_Å": [1.778, 1.783, 1.789, 1.793, 1.797], "mean_distance_from_N_to_its_3_nearest_Si_Å": [1.729, 1.732, 1.736, 1.739, 1.742]}, "charge_-1": {"plane": ["(0 0 1)", "(0 0 1)", null, "(0 1 0)", "(0 1 0)"], "change_in_formation_energy_meV": [-300, -143, 0, -271, -544], "mean_distance_from_O_to_its_2_nearest_Si_Å": [1.634, 1.637, 1.639, 1.639, 1.64], "mean_distance_from_N_to_its_3_nearest_Si_Å": [1.733, 1.736, 1.74, 1.743, 1.747]}, "(+1/-1)_above_the_valence_band_eV": [0.941, 1.001, 1.052, 0.971, 0.89], "notes": ["At -2%, +1% and +2%, (+1/-1) lies in the conduction band, so the charge -1 isn't stable in the gap there, though the supercell holds it."]}, "uniaxial_stress_along_[1 1 0]_unless_another_is_named": {"strain_%": [-1.0, 0.0, 1.0], "stress_GPa": [-1.76, 0.0, 1.7], "volume_change_per_unit_strain": 0.59, "band_gap_eV": [1.027, 1.136, 1.048], "rise_of_the_valence_top_beyond_its_mean_slope_meV": [74, 0, 40], "what_spin–orbit_coupling_would_add_to_that_rise_meV": [-13, 0, -5], "charge_+1": {"direction": ["[1 -1 0]", null, "[1 0 -1]"], "change_in_formation_energy_meV": [-17, 0, -104], "the_same_at_the_conduction_band_meV": [-126, 0, -192], "mean_distance_from_O_to_its_3_nearest_Si_Å": [1.784, 1.789, 1.792], "mean_distance_from_N_to_its_3_nearest_Si_Å": [1.732, 1.736, 1.738]}, "charge_-1": {"direction": ["[1 -1 0]", null, "[1 0 -1]"], "change_in_formation_energy_meV": [-144, 0, -188], "mean_distance_from_O_to_its_2_nearest_Si_Å": [1.636, 1.639, 1.639], "mean_distance_from_N_to_its_3_nearest_Si_Å": [1.737, 1.74, 1.741]}, "(+1/-1)_above_the_valence_band_eV": [0.989, 1.052, 1.009]}}, "run_times": ["HSE06 relaxation and search for lower states of the perfect supercell, in the DFT code (256 atoms): 48 s on one H200.", "HSE06 relaxation and search for lower states, in the DFT code (258 atoms): 53 s on one H200.", "HSE06 relaxations and searches for lower states under strain of the perfect supercell, in the DFT code, 5 runs (256 atoms): 78 to 147 s each on one H200.", "HSE06 relaxations and searches for lower states under strain, in the DFT code (258 atoms): 403 s on one H100.", "HSE06 relaxation and search for lower states, in the DFT code (258 atoms): 64 s on one H100.", "HSE06 relaxations and searches for lower states under strain, in the DFT code (258 atoms): 397 s on one H200.", "DD-r²SCAN relaxation and search for lower states of the perfect supercell, in the DFT code (256 atoms): 62 s on one H200.", "DD-r²SCAN relaxation and search for lower states, in the DFT code (258 atoms): 70 s on one H200.", "DD-r²SCAN relaxation and search for lower states, in the DFT code (258 atoms): 75 s on one H100.", "r²SCAN relaxation and search for lower states of the perfect supercell, in the DFT code (256 atoms): 229 s on 16 vCPUs (AMD EPYC).", "r²SCAN relaxation and search for lower states, in the DFT code, 2 runs (258 atoms): 324 to 379 s each on 16 vCPUs (AMD EPYC)."]}